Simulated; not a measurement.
{"material": "R-3m BaNiF₆(11-20) on Pnma Ca₂Ge(100)", "family": "junctions of semiconductors and insulators", "design": {"substrate": "Ca2Ge", "film": "BaNiF6", "fit": 1}, "method": "Our DFT code. r²SCAN+rVV10 with PAW at 480 eV and a dipole correction, on two stoichiometric slabs that meet at one interface, in vacuum. A metal's slab is about 12 Å thick, and another's about 18 to 22 Å, or less in the densest crystals. The learned potential PET-MAD, with D3, thins the strained film, relaxes each slab's far face, and searches the placings of a few stored endings. It moves a magnetic metal, and some other magnets, only as a whole, and those thin as a usual metal does. For up to three pairs of endings, DFT then relaxes up to 6 Å on each side of the interface, with the rest of the film rigid, and the same atoms of each slab alone. The values are those of the pair with the highest work of separation less the cost of its two cuts, which is the potential's less what the bare slabs gain in DFT. Band edges are the unstrained bulk crystals' in HSE06, plus spin–orbit shifts from r²SCAN in VASP where an element is as heavy as Cu (in a magnet, only with Se, Br, Te or I). They are lined up by the atoms' potentials in each slab's middle, and followed to the interface along any field there. Where a metal's carriers enter r²SCAN's own bands, they are read just behind the relaxed atoms. The crystals were relaxed once beforehand in VASP's r²SCAN+rVV10, and PET-MAD ranked their faces.", "check_against_measurements": {"summary": "The valence offsets were compared with published measurements on 103 pairs, whatever face was measured, and the conduction offsets on 40, many of them derived from measured gaps. They were 0.91 and 0.93 eV off (root mean square). Half of the valence offsets were within 0.38 eV, but 19 missed by over 1 eV, and the worst by 3.9 eV. Sorted afterwards, those with a face that is said to be made neutral by a partly filled plane, or with a warning of a field, did no better than predicting no change, and those with a gap of over 6 eV were about 1.2 eV off. The work and the dipole are unchecked. About a fifth of the library was added after this comparison: most of its magnets, ordered alloys and semimetals, every crystal of over 24 atoms, and those with Pr, Nd or a noble gas.", "properties": {"valence offset": {"bar": "missed, with a mean error in a change of 0.92 eV, against a bar of 0.35 and 1.76 for predicting no change", "least_change_taken_as_resolved": "0.95 eV"}, "conduction offset": {"bar": "missed, with a mean error in a change of 0.70 eV, against a bar of 0.35 and 1.42 for predicting no change", "least_change_taken_as_resolved": "0.95 eV"}}}, "no_result": "In the learned potential PET-MAD the two crystals' atoms mix at once, so the search found no abrupt interface.", "run_times": ["r²SCAN+rVV10 potentials and edges of a bulk crystal in our DFT code, 2 runs (8 to 12 atoms): 6 s each on 16 vCPUs (AMD EPYC).", "HSE06 band edges of a bulk crystal in our DFT code, 2 runs (8 to 12 atoms): 9 to 10 s each on 16 vCPUs (AMD EPYC)."]}